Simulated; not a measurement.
{"material": "P6₃/mmc V₂AlC(0001) on Fd-3m ZnGa₂O₄(111)", "family": "metals on semiconductors and insulators", "design": {"substrate": "ZnGa2O4", "film": "V2AlC", "fit": 1}, "method": "One abrupt interface between two stoichiometric slabs in vacuum, at 0 K, with the film strained to the substrate. Indices are on the axes of each space group's standard setting. Each crystal was relaxed beforehand in r²SCAN+rVV10 in VASP. The learned potential PET-MAD ranked its faces and endings, and with D3 chose the arrangement, and but for magnetic metals and some other magnets set the film's thinning and inner displacements and each slab's far face, which DFT holds as they are. r²SCAN+rVV10 in our DFT code (PAW, 480 eV, dipole correction) relaxed up to 6 Å on each side of the interface, and the same atoms of each slab alone, for up to three pairs of endings. The values are those of the pair with the highest work of separation less the cost of its two cuts, which is the potential's less what the bare slabs gain in DFT. Band edges are those of the unstrained bulk crystals in HSE06, plus any spin–orbit shift from r²SCAN in VASP, lined up by the atoms' potentials in each slab's middle, and followed to the interface along any field there.", "check_against_measurements": {"summary": "The barriers were compared with published measurements on 249 pairs, whatever face was measured and with a pair's two barriers related by its measured gap, and were 0.45 eV off for electrons and 0.53 for holes (root mean square), with the largest misses on wide gaps. Their differences between two substrates under one metal beat predicting none, though for electrons only narrowly without the gaps of over 5 eV, but those between two metals on one substrate didn't: they were 0.44 eV off against 0.38, though 70% of those measured at 0.2 eV or more had the right sign. The works were compared with those of 62 pairs, mostly from liquid drops on ceramics or glass and then raised by 28% (the median by which the solid metals' calculated surface energies exceed their liquids' measured surface tensions), and were 0.76 J/m² too high on average, most of all on nitrides, SiC and diamond, and their differences were worse than predicting none (1.04 against 0.54 J/m²). The dipole is unchecked. Where two metals' barriers were calculated to differ by 0.65 eV or more, the measured difference was typically a third of that, so a ranking of metals is the calculation's, and may not hold in real contacts. The 25 electron barriers that were calculated at 0.6 eV or less, with 1.5 eV or more for holes, were 0.5 eV too low on average. About a fifth of the library was added after this comparison: most of its magnets, ordered alloys and semimetals, every crystal of over 24 atoms, and those with Pr, Nd or a noble gas. Eleven electron barriers with those metals, seven of them Cr's, were then 0.77 eV off, or 0.43 without Cr on BN, which was 2.2 eV too low. Three more were stopped unfinished.", "properties": {"electron barrier": {"bar": "missed, with an error in a change of substrate of 0.63 eV, against a bar of 0.40 and 1.31 for predicting no change", "least_change_taken_as_resolved": "0.65 eV"}, "hole barrier": {"bar": "missed, with an error in a change of substrate of 0.80 eV, against a bar of 0.40 and 1.71 for predicting no change", "least_change_taken_as_resolved": "0.8 eV"}}, "failed": {"a barrier's change between two metals on one substrate": "an error of 0.44 eV, against a bar of 0.40 and 0.38 for predicting no change", "work of separation": "an error in a change of 1.04 J/m², against a bar of 0.45 and 0.54 for predicting no change"}}, "known_limit": "Against measurements of liquid metals on crystals with a gap, this method's works of separation did worse than predicting no change. They are those of ideal, clean faces, and can be many times the measured ones, above all on diamond, SiC and nitrides. Our DFT code often warns that a k-mesh, which is shifted off Γ, lacks the crystal's symmetry. For 107 bulk crystals with that warning, the HSE06 gaps were within 0.1 eV of VASP's. Its effect on the slabs is untested.", "warnings": ["Nothing tests how far the two crystals would react in time, or whether this interface could be grown. Other faces, endings or oxygen contents can give very different values."], "caution": "Some of these results are doubtful; see the notes after them.", "substrate": {"formula": "ZnGa2O4", "space_group": "Fd-3m", "lattice_lengths_A": [8.322, 8.322, 8.322], "face": "(111)", "cells_in_the_ending": 2, "outer_planes_before_relaxing": "Ga, Zn₂ at 0.6 Å, O₈ at 1.3 Å, Ga₆ at 2.4 Å", "on_the_relaxed_bare_face": "each element's outermost atom lies at a depth of 0.0 Å for Ga, 0.7 Å for Zn and 0.8 Å for O", "hse06_gap_eV": 4.42, "r2scan_rvv10_gap_without_spin_orbit_coupling_eV": 3.2, "spin_orbit_coupling_included": true, "bare_ionisation_energy_eV": 6.49, "bare_electron_affinity_eV": 2.07}, "film": {"formula": "V2AlC", "space_group": "P6_3/mmc", "lattice_lengths_A": [2.88, 2.88, 13.097], "face": "(0001)", "cells_in_the_ending": 1, "outer_planes_before_relaxing": "V, C at 1.1 Å, V at 2.3 Å", "on_the_relaxed_bare_face": "each element's outermost atom lies at a depth of 0.0 Å for V, 1.0 Å for C and 4.3 Å for Al", "note": "The lattice lengths are the unstrained crystal's, and the bare levels the strained film's.", "bare_work_function_eV": 4.84}, "fit": "8 cells of V₂AlC(0001) on 2 of ZnGa₂O₄(111), with [11-20] along [1-10], in 60.0 Å² and 176 atoms; the film is strained by +2.2% and +2.2% in the plane and −1.4% along its normal", "values": {"electron_barrier_eV": -0.13, "hole_barrier_eV": 4.55, "work_of_separation_J_per_m2": 3.43, "shortest_distance_across_A": 2.05, "interface_dipole_eV": 2.91}, "standard_errors": {"electron_barrier_eV": 0.23, "hole_barrier_eV": 0.23, "interface_dipole_eV": 0.23}, "definitions": {"electron_barrier_eV": "The substrate's conduction edge less the Fermi level.", "hole_barrier_eV": "The Fermi level less the substrate's valence edge.", "work_of_separation_J_per_m2": "The energy to part the interface into two relaxed slabs, with the film still strained.", "shortest_distance_across_A": "The shortest distance between an atom of the substrate and one of the film.", "interface_dipole_eV": "How far joining raises the film's levels against the substrate's, from where a common vacuum level puts them.", "standard_errors": "Rough allowances for tied endings, a field in a slab, charge in r²SCAN's bands or a semimetal's gap on the k-mesh. They aren't statistical, and leave out the method's own error."}, "search": ["the learned potential PET-MAD, with D3's dispersion, relaxed 32 placings of 2 pairs of endings, and has a work of separation of 3.92 J/m² for this one", "ZnGa₂O₄(111) is made neutral by a partly filled outer plane, and ends, before relaxing and in 2 cells of its face, in Ga, Zn₂ at 0.6 Å, O₈ at 1.3 Å, Ga₆ at 2.4 Å", "V₂AlC ends, before relaxing and in one cell of its face, in V, C at 1.1 Å, V at 2.3 Å"], "other_endings": ["in the same DFT with V₂AlC ending in Al, V at 2.1 Å, which ranks 0.88 J/m² behind: electron barrier −0.59 eV, hole barrier 5.01 eV, dipole +2.75 eV and work of separation 2.49 J/m², with a bare work function of 4.23 eV for V₂AlC and Al–O nearest across (its joined cell's furthest atom, of Ga, moved 0.44 Å; less sure, for a field in a slab, a negative barrier and states deep in a bare slab's gap)"], "bonding": "shortest distance across 2.05 Å (V–O, the film's atom first); contacts within 1.17 times their covalent radii and 0.7 Å of both atoms' shortest: V–O 10.0 per nm² at 2.05–2.20 Å, V–Ga 5.0 per nm² at 2.45–2.54 Å, V–Zn 10.0 per nm² at 2.59–2.66 Å", "structure": {"cell_A": [[-2.942, 5.096, 0.0], [-8.827, -5.096, 0.0], [0.0, 0.0, 44.8]], "symbols": "Ga Zn Zn O O O O O O O O Ga Ga Ga Ga Ga Ga O O O O O O O O Zn Zn Ga Ga Zn Zn O O O O O O O O Ga Ga Ga Ga Ga Ga O O O O O O O O Zn Zn Ga Ga Zn Zn O O O O O O O O Ga Ga Ga Ga Ga Ga O O O O O O O O Zn Zn Ga Ga Zn Zn O O O O O O O O Ga Ga Ga Ga Ga Ga O O O O O O O O Zn Zn Ga Al V C V Al V C V Al V C V Al V C V Al V C V Al V C V Al V C V Al V C V Al V C V Al V C V Al V C V Al V C V Al V C V Al V C V Al V C V Al V C V", "substrate_atoms": 112, "positions_from_the_learned_potential_A": [[-5.89, 3.39, 7.01], [-8.92, 1.65, 7.71], [-2.86, 1.74, 7.75], [-7.44, -2.47, 8.03], [-7.25, 2.6, 7.88], [-8.8, -0.12, 8.03], [-4.54, 2.58, 7.87], [-10.18, -2.48, 8.08], [-2.98, -0.13, 7.86], [-0.04, -0.02, 8.17], [-5.85, 0.02, 8.18], [-4.49, -0.83, 9.21], [-4.32, 4.3, 9.24], [-5.91, 1.62, 9.21], [-10.25, -0.83, 9.02], [-7.38, -0.87, 9.01], [-8.79, -3.37, 9.03], [-2.94, -1.69, 10.06], [-8.81, -1.69, 10.16], [-7.22, 0.8, 10.34], [-10.45, 0.76, 10.3], [-5.86, -1.56, 10.34], [-1.37, 0.77, 10.34], [-4.5, 0.8, 10.32], [-2.96, 3.53, 10.34], [-5.93, -3.42, 10.97], [-2.9, 1.72, 11.0], [-8.79, -5.08, 11.55], [-5.92, -0.02, 11.57], [-5.88, 3.4, 12.15], [-8.84, -1.7, 12.09], [-4.55, -0.77, 12.82], [-1.34, -0.77, 12.82], [-5.88, 1.54, 12.82], [-10.43, -0.77, 12.82], [-7.22, -0.77, 12.82], [-8.83, -3.55, 12.82], [-8.83, 1.7, 12.93], [-2.94, 1.7, 12.93], [-1.47, 0.85, 13.97], [-7.36, -4.25, 13.97], [-2.94, 3.4, 13.97], [-7.36, 0.85, 13.97], [-4.41, 0.85, 13.97], [-5.88, -1.7, 13.97], [-8.83, -5.1, 15.0], [-5.88, 0.0, 15.0], [-4.28, 2.47, 15.11], [-4.55, -2.63, 15.11], [-2.94, 0.16, 15.11], [-7.22, -2.63, 15.11], [-1.61, 2.47, 15.11], [-8.83, 0.16, 15.11], [-5.88, 3.4, 15.77], [-8.83, -1.7, 15.77], [-5.88, -3.4, 16.37], [-2.94, 1.7, 16.37], [-8.83, -5.1, 16.97], [-5.88, 0.0, 16.97], [-1.61, 0.93, 17.63], [-7.22, -4.17, 17.63], [-2.94, 3.24, 17.63], [-7.49, 0.93, 17.63], [-4.28, 0.93, 17.63], [-5.88, -1.85, 17.63], [-5.88, 3.4, 17.74], [-8.83, -1.7, 17.74], [-7.36, -2.55, 18.77], [-4.41, -2.55, 18.77], [-8.83, 0.0, 18.77], [-4.41, 2.55, 18.77], [-1.47, 2.55, 18.77], [-2.94, -0.0, 18.77], [-5.88, -3.4, 19.81], [-2.94, 1.7, 19.81], [-10.16, -0.93, 19.92], [-1.61, -0.93, 19.92], [-8.83, -3.24, 19.92], [-4.28, -0.93, 19.92], [-7.49, -0.93, 19.92], [-5.88, 1.85, 19.92], [-8.82, -5.09, 20.64], [-5.87, 0.01, 20.32], [-5.85, 3.42, 21.17], [-8.98, -1.79, 21.15], [-5.85, -3.38, 21.74], [-2.93, 1.71, 21.76], [-7.56, -2.52, 22.32], [-7.15, 2.67, 22.39], [-8.91, -0.18, 22.32], [-4.48, 2.69, 22.53], [-10.18, -2.48, 22.59], [-2.85, -0.13, 22.53], [-11.71, 0.03, 22.67], [-5.65, 0.14, 22.31], [-4.36, -0.82, 23.55], [-4.35, 4.28, 23.7], [-5.84, 1.73, 23.56], [-10.24, -0.8, 23.74], [-7.18, -0.75, 22.83], [-8.76, -3.37, 23.74], [-2.98, -1.72, 24.77], [-8.84, -1.71, 24.82], [-7.35, 0.7, 24.18], [-7.39, -4.27, 24.84], [-6.01, -1.62, 24.16], [-1.33, 0.78, 24.85], [-4.62, 0.73, 24.74], [-2.93, 3.56, 24.85], [-5.67, -3.27, 25.17], [-2.99, 1.67, 24.92], [-7.08, -0.71, 25.41], [-5.94, 1.66, 37.79], [-5.94, 3.36, 35.6], [-4.46, 2.52, 34.51], [-5.93, 1.67, 33.4], [-5.93, 3.37, 31.27], [-5.82, 1.73, 29.16], [-4.47, 2.52, 27.83], [-3.12, -1.8, 26.79], [-7.41, -0.88, 37.79], [-7.41, 0.82, 35.6], [-5.94, -0.03, 34.51], [-7.41, -0.88, 33.4], [-7.41, 0.82, 31.27], [-7.44, -0.9, 29.2], [-5.9, -0.01, 28.21], [-7.38, 0.87, 27.23], [-4.47, -0.88, 37.79], [-4.47, 0.82, 35.6], [-2.99, -0.03, 34.51], [-4.46, -0.88, 33.4], [-4.46, 0.82, 31.27], [-4.35, -0.81, 29.16], [-2.99, -0.04, 27.83], [-4.58, 0.76, 26.86], [-5.94, -3.43, 37.79], [-5.94, -1.73, 35.6], [-7.41, 2.52, 34.51], [-8.88, 1.67, 33.4], [-5.93, -1.73, 31.27], [-8.91, 1.65, 29.2], [-7.35, 2.55, 28.23], [-5.88, -1.74, 27.24], [-10.36, -0.88, 37.79], [-10.35, 0.82, 35.6], [-8.88, -0.03, 34.51], [-10.35, -0.88, 33.4], [-10.35, 0.82, 31.27], [-10.4, -0.91, 29.08], [-8.91, -0.05, 28.07], [-7.35, -4.24, 26.9], [-3.0, 1.66, 37.79], [-2.99, 3.36, 35.6], [-1.52, 2.52, 34.51], [-2.99, 1.67, 33.4], [-2.99, 3.37, 31.27], [-3.0, 1.67, 29.02], [-1.53, 2.52, 27.9], [-2.97, 3.39, 26.86], [-8.89, -3.43, 37.79], [-8.88, -1.73, 35.6], [-7.41, -2.58, 34.51], [-8.88, -3.43, 33.4], [-8.88, -1.73, 31.27], [-8.93, -3.46, 29.08], [-7.44, -2.6, 28.07], [-8.83, -1.7, 26.94], [-1.53, -0.88, 37.79], [-1.52, 0.82, 35.6], [-2.99, 5.06, 34.51], [-4.46, 4.21, 33.4], [-1.52, 0.82, 31.27], [-4.46, 4.22, 29.0], [-0.03, -0.02, 27.89], [-1.49, 0.83, 26.86]], "relaxed_positions_A": [[-5.89, 3.39, 7.01], [-8.92, 1.65, 7.71], [-2.86, 1.74, 7.75], [-7.44, -2.47, 8.03], [-7.25, 2.6, 7.88], [-8.8, -0.12, 8.03], [-4.54, 2.58, 7.87], [-10.18, -2.48, 8.08], [-2.98, -0.13, 7.86], [-0.04, -0.02, 8.17], [-5.85, 0.02, 8.18], [-4.49, -0.83, 9.21], [-4.32, 4.3, 9.24], [-5.91, 1.62, 9.21], [-10.25, -0.83, 9.02], [-7.38, -0.87, 9.01], [-8.79, -3.37, 9.03], [-2.94, -1.69, 10.06], [-8.81, -1.69, 10.16], [-7.22, 0.8, 10.34], [-10.45, 0.76, 10.3], [-5.86, -1.56, 10.34], [-1.37, 0.77, 10.34], [-4.5, 0.8, 10.32], [-2.96, 3.53, 10.34], [-5.93, -3.42, 10.97], [-2.9, 1.72, 11.0], [-8.79, -5.08, 11.55], [-5.92, -0.02, 11.57], [-5.88, 3.4, 12.15], [-8.84, -1.7, 12.09], [-4.55, -0.77, 12.82], [-1.34, -0.77, 12.82], [-5.88, 1.54, 12.82], [-10.43, -0.77, 12.82], [-7.22, -0.77, 12.82], [-8.83, -3.55, 12.82], [-8.83, 1.7, 12.93], [-2.94, 1.7, 12.93], [-1.47, 0.85, 13.97], [-7.36, -4.25, 13.97], [-2.94, 3.4, 13.97], [-7.36, 0.85, 13.97], [-4.41, 0.85, 13.97], [-5.88, -1.7, 13.97], [-8.83, -5.1, 15.0], [-5.88, 0.0, 15.0], [-4.28, 2.47, 15.11], [-4.55, -2.63, 15.11], [-2.94, 0.16, 15.11], [-7.22, -2.63, 15.11], [-1.61, 2.47, 15.11], [-8.83, 0.16, 15.11], [-5.88, 3.4, 15.77], [-8.83, -1.7, 15.77], [-5.88, -3.4, 16.37], [-2.94, 1.7, 16.37], [-8.83, -5.1, 16.97], [-5.88, 0.0, 16.97], [-1.61, 0.93, 17.63], [-7.22, -4.17, 17.63], [-2.94, 3.24, 17.63], [-7.49, 0.93, 17.63], [-4.28, 0.93, 17.63], [-5.88, -1.85, 17.63], [-5.88, 3.4, 17.74], [-8.83, -1.7, 17.74], [-7.36, -2.55, 18.77], [-4.41, -2.55, 18.77], [-8.83, 0.0, 18.77], [-4.41, 2.55, 18.77], [-1.47, 2.55, 18.77], [-2.94, 0.0, 18.77], [-5.88, -3.4, 19.81], [-2.94, 1.7, 19.81], [-10.16, -0.93, 19.92], [-1.61, -0.93, 19.92], [-8.83, -3.24, 19.92], [-4.28, -0.93, 19.92], [-7.49, -0.93, 19.92], [-5.88, 1.85, 19.92], [-8.82, -5.09, 20.65], [-5.86, 0.01, 20.35], [-5.85, 3.42, 21.18], [-8.97, -1.78, 21.16], [-5.85, -3.38, 21.75], [-2.93, 1.71, 21.78], [-7.55, -2.52, 22.32], [-7.16, 2.66, 22.4], [-8.9, -0.18, 22.32], [-4.49, 2.68, 22.52], [-10.17, -2.47, 22.58], [-2.87, -0.14, 22.52], [-11.72, 0.03, 22.66], [-5.66, 0.13, 22.32], [-4.37, -0.82, 23.58], [-4.36, 4.28, 23.71], [-5.84, 1.73, 23.58], [-10.25, -0.81, 23.75], [-7.18, -0.75, 22.86], [-8.77, -3.38, 23.75], [-2.97, -1.71, 24.74], [-8.84, -1.7, 24.8], [-7.35, 0.71, 24.2], [-7.41, -4.27, 24.83], [-6.01, -1.62, 24.21], [-1.33, 0.78, 24.84], [-4.63, 0.73, 24.74], [-2.93, 3.56, 24.84], [-5.7, -3.29, 25.18], [-3.0, 1.67, 24.96], [-7.15, -0.73, 25.42], [-5.96, 1.66, 37.81], [-5.95, 3.36, 35.63], [-4.48, 2.51, 34.53], [-5.95, 1.66, 33.43], [-5.95, 3.36, 31.3], [-5.86, 1.71, 29.17], [-4.48, 2.52, 27.88], [-3.09, -1.78, 26.85], [-7.43, -0.89, 37.81], [-7.42, 0.81, 35.63], [-5.95, -0.04, 34.53], [-7.42, -0.89, 33.43], [-7.42, 0.81, 31.3], [-7.45, -0.9, 29.22], [-5.91, -0.01, 28.2], [-7.41, 0.86, 27.26], [-4.49, -0.89, 37.81], [-4.48, 0.81, 35.63], [-3.01, -0.04, 34.53], [-4.48, -0.89, 33.43], [-4.48, 0.81, 31.3], [-4.39, -0.83, 29.17], [-3.0, -0.04, 27.88], [-4.57, 0.76, 26.9], [-5.96, -3.44, 37.81], [-5.95, -1.74, 35.63], [-7.42, 2.51, 34.53], [-8.89, 1.66, 33.43], [-5.95, -1.73, 31.3], [-8.92, 1.65, 29.22], [-7.34, 2.56, 28.22], [-5.9, -1.75, 27.26], [-10.37, -0.89, 37.81], [-10.36, 0.81, 35.63], [-8.89, -0.04, 34.53], [-10.36, -0.89, 33.43], [-10.36, 0.81, 31.3], [-10.41, -0.91, 29.11], [-8.94, -0.06, 28.1], [-7.38, -4.26, 26.96], [-3.02, 1.66, 37.81], [-3.01, 3.36, 35.63], [-1.54, 2.51, 34.53], [-3.01, 1.66, 33.43], [-3.01, 3.36, 31.3], [-3.01, 1.66, 29.06], [-1.56, 2.5, 27.93], [-3.0, 3.39, 26.89], [-8.9, -3.44, 37.81], [-8.89, -1.74, 35.63], [-7.42, -2.59, 34.53], [-8.89, -3.44, 33.43], [-8.89, -1.73, 31.3], [-8.94, -3.46, 29.11], [-7.47, -2.61, 28.1], [-8.87, -1.72, 27.0], [-1.55, -0.89, 37.81], [-1.54, 0.81, 35.63], [-3.01, 5.06, 34.53], [-4.48, 4.21, 33.43], [-1.54, 0.81, 31.3], [-4.49, 4.2, 29.05], [-0.06, -0.03, 27.96], [-1.5, 0.81, 26.89]], "largest_force_eV_per_A": 0.065}, "notes_on_the_results": {"warnings": ["The slab of ZnGa₂O₄ carries a field, by which its levels are put 1.53 eV lower at the interface than in its middle. The values are less sure for that.", "Alone, the slab of ZnGa₂O₄ has states deep in its gap, as a face that isn't fully reconstructed does. Its bare levels, the dipole and the work may therefore be far from a real surface's, and so may the line-up where the crystals hardly bond.", "A negative barrier's size isn't reliable, since the edges were corrected after the charge had settled, and the k-mesh misses the band's extremum. It means that there is little or no barrier, and that the other is about the gap.", "The joined cell has rearranged, moving an atom of Ga in ZnGa₂O₄ by 1.6 Å, and another search could end elsewhere."]}, "run_times": ["structure search with the learned potential PET-MAD and D3 (176 atoms): 491 s on 16 vCPUs (Intel Xeon).", "r²SCAN+rVV10 potentials and edges of a bulk crystal in our DFT code (14 atoms): 4 s on 16 vCPUs (AMD EPYC).", "HSE06 band edges of a bulk crystal in our DFT code (14 atoms): 18 s on 16 vCPUs (Intel Xeon).", "r²SCAN+rVV10 relaxation of a slab in our DFT code, 5 runs (64 to 176 atoms): 77 to 877 s each on 16 vCPUs (AMD EPYC).", "r²SCAN+rVV10 single point of a slab in our DFT code, 2 runs (176 atoms): 181 to 269 s each on 60 vCPUs (AMD EPYC, Intel Xeon).", "r²SCAN+rVV10 single point of a slab in our DFT code, 3 runs (64 to 112 atoms): 45 to 124 s each on 16 vCPUs (AMD EPYC)."]}